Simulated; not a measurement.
{"formula": "FrAgThTe3", "space_group": "Cmcm", "property": "Bader charges", "method": {"name": "r²SCAN+rVV10, with Bader's analysis of the density", "program": "our DFT code", "known_error": "In our tests on over 100 crystals, our DFT code's and VASP's mean charges of an element differed by 0.01 e in the median, and by about 0.3 e at most, in perchlorates, where our DFT code's match a calculation with all the electrons."}, "notes": ["Sites are numbered by element in the order of the structure's list, and are given only where an element's atoms differ by 0.05 e or more.", "A Bader charge is not an oxidation state: in a salt it's usually smaller, and in an alloy it also counts how the atoms share the space.", "Our own script averages the atoms' charges, and gives any maximum of the density on a bond between two like atoms of a non-metal or metalloid to those atoms.", "The values leave out spin–orbit coupling.", "The remaining notes are on the crystal's structure and ground state.", "Nearly all the compounds of Fr from which the hull is built are copies of like elements' compounds, so a missing competing phase is likelier than usual.", "r²SCAN+rVV10 puts Cu's and Ag's filled d levels too high, so such a compound's gap is typically 0.6 to 1.1 eV too narrow, and can close.", "With spin–orbit coupling a gap in r²SCAN+rVV10 is usually too narrow, so it needn't be nearer the real one than the gap without."], "values": {"mean_charges_e": {"Fr": 0.79, "Ag": 0.02, "Th": 2.05, "Te": -0.95}, "charges_of_unlike_sites_e": {"Te1": -0.89, "Te2": -0.99}, "mean_basin_volumes_Å3": {"Fr": 43.3, "Ag": 23.2, "Th": 23.6, "Te": 45.4}}, "structure": {"cell": {"a": 4.548, "b": 16.923, "c": 11.756}, "sites": [["Fr", "4c", 0, 0.2528, 0.25], ["Ag", "4c", 0, 0.5371, 0.25], ["Th", "4a", 0, 0, 0], ["Te", "4c", 0, 0.937, 0.25], ["Te", "8f", 0, 0.3755, 0.5478]], "relaxed_in": "r²SCAN+rVV10", "starting_structure": "a guess, made by putting other elements into a known structure and scaling its cell"}, "ground_state": {"method": "r²SCAN+rVV10", "program": "our DFT code", "energy_above_hull_meV_per_atom": 0, "magnetic_order": "none"}, "run_times": {"this_property": ["Our DFT code, r²SCAN+rVV10 single point with Bader charges (12 atoms, 96 k-points): 2.1 min on 4 vCPUs (Intel Xeon)."]}}